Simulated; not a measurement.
{"material": "Pm-3m HoMg(100) on Pbam PbZrO₃(001)", "family": "metals on semiconductors and insulators", "design": {"substrate": "PbZrO3", "film": "HoMg", "fit": 1}, "method": "One abrupt interface between two stoichiometric slabs in vacuum, at 0 K, with the film strained to the substrate. Indices are on the axes of each space group's standard setting. Each crystal was relaxed beforehand in r²SCAN+rVV10 in VASP. The learned potential PET-MAD ranked its faces and endings, and with D3 chose the arrangement, and but for magnetic metals and some other magnets set the film's thinning and inner displacements and each slab's far face, which DFT holds as they are. r²SCAN+rVV10 in our DFT code (PAW, 480 eV, dipole correction) relaxed up to 6 Å on each side of the interface, and the same atoms of each slab alone, for up to three pairs of endings. The values are those of the pair with the highest work of separation less the cost of its two cuts, which is the potential's less what the bare slabs gain in DFT. Band edges are those of the unstrained bulk crystals in HSE06, plus any spin–orbit shift from r²SCAN in VASP, lined up by the atoms' potentials in each slab's middle, and followed to the interface along any field there.", "check_against_measurements": {"summary": "The barriers were compared with published measurements on 249 pairs, whatever face was measured and with a pair's two barriers related by its measured gap, and were 0.45 eV off for electrons and 0.53 for holes (root mean square), with the largest misses on wide gaps. Their differences between two substrates under one metal beat predicting none, though for electrons only narrowly without the gaps of over 5 eV, but those between two metals on one substrate didn't: they were 0.44 eV off against 0.38, though 70% of those measured at 0.2 eV or more had the right sign. The works were compared with those of 62 pairs, mostly from liquid drops on ceramics or glass and then raised by 28% (the median by which the solid metals' calculated surface energies exceed their liquids' measured surface tensions), and were 0.76 J/m² too high on average, most of all on nitrides, SiC and diamond, and their differences were worse than predicting none (1.04 against 0.54 J/m²). The dipole is unchecked. Where two metals' barriers were calculated to differ by 0.65 eV or more, the measured difference was typically a third of that, so a ranking of metals is the calculation's, and may not hold in real contacts. The 25 electron barriers that were calculated at 0.6 eV or less, with 1.5 eV or more for holes, were 0.5 eV too low on average. About a fifth of the library was added after this comparison: most of its magnets, ordered alloys and semimetals, every crystal of over 24 atoms, and those with Pr, Nd or a noble gas. Eleven electron barriers with those metals, seven of them Cr's, were then 0.77 eV off, or 0.43 without Cr on BN, which was 2.2 eV too low. Three more were stopped unfinished.", "properties": {"electron barrier": {"bar": "missed, with an error in a change of substrate of 0.63 eV, against a bar of 0.40 and 1.31 for predicting no change", "least_change_taken_as_resolved": "0.65 eV"}, "hole barrier": {"bar": "missed, with an error in a change of substrate of 0.80 eV, against a bar of 0.40 and 1.71 for predicting no change", "least_change_taken_as_resolved": "0.8 eV"}}, "failed": {"a barrier's change between two metals on one substrate": "an error of 0.44 eV, against a bar of 0.40 and 0.38 for predicting no change", "work of separation": "an error in a change of 1.04 J/m², against a bar of 0.45 and 0.54 for predicting no change"}}, "known_limit": "Against measurements of liquid metals on crystals with a gap, this method's works of separation did worse than predicting no change. They are those of ideal, clean faces, and can be many times the measured ones, above all on diamond, SiC and nitrides. Where our DFT code holds a lanthanide's 4f shell in the core, it uses pslibrary's PAW files with an added f projector. That projector was set by agreement with VASP, so a repeat in VASP isn't wholly independent.", "warnings": ["The 4f electrons of Ho are held in the core, as for a trivalent atom, by pslibrary's PAW files with an added f projector that was set by agreement with VASP.", "Only those faces of PbZrO₃ that have small cells were tried, so it may have one of lower energy.", "Nothing tests how far the two crystals would react in time, or whether this interface could be grown. Other faces, endings or oxygen contents can give very different values."], "caution": "Some of these results are doubtful; see the notes after them.", "substrate": {"formula": "PbZrO3", "space_group": "Pbam", "lattice_lengths_A": [5.88, 11.804, 8.193], "face": "(001)", "cells_in_the_ending": 1, "outer_planes_before_relaxing": "O₄, Zr₄O₄ at 0.5 Å, Pb₄O₄ at 2.4 Å", "on_the_relaxed_bare_face": "each element's outermost atom lies at a depth of 0.0 Å for O, 0.6 Å for Zr and 1.9 Å for Pb", "hse06_gap_eV": 3.53, "r2scan_rvv10_gap_without_spin_orbit_coupling_eV": 3.12, "spin_orbit_coupling_included": true, "bare_ionisation_energy_eV": 5.9, "bare_electron_affinity_eV": 2.37}, "film": {"formula": "HoMg", "space_group": "Pm-3m", "lattice_lengths_A": [3.764, 3.764, 3.764], "face": "(100)", "cells_in_the_ending": 1, "outer_planes_before_relaxing": "Ho, Mg at 1.9 Å", "on_the_relaxed_bare_face": "each element's outermost atom lies at a depth of 0.0 Å for Ho and 1.8 Å for Mg", "note": "The lattice lengths are the unstrained crystal's, and the bare levels the strained film's.", "bare_work_function_eV": 3.04}, "fit": "10 cells of HoMg(100) on 2 of PbZrO₃(001), with [03-1] along [100], in 138.8 Å² and 320 atoms; the film is strained by −0.8% and −1.2% in the plane and +1.4% along its normal", "values": {"electron_barrier_eV": 0.41, "hole_barrier_eV": 3.12, "work_of_separation_J_per_m2": 2.17, "shortest_distance_across_A": 2.14, "interface_dipole_eV": 0.26}, "standard_errors": {"work_of_separation_J_per_m2": 0.02, "electron_barrier_eV": 0.22, "hole_barrier_eV": 0.22, "interface_dipole_eV": 0.19, "shortest_distance_across_A": 0.02}, "definitions": {"electron_barrier_eV": "The substrate's conduction edge less the Fermi level.", "hole_barrier_eV": "The Fermi level less the substrate's valence edge.", "work_of_separation_J_per_m2": "The energy to part the interface into two relaxed slabs, with the film still strained.", "shortest_distance_across_A": "The shortest distance between an atom of the substrate and one of the film.", "interface_dipole_eV": "How far joining raises the film's levels against the substrate's, from where a common vacuum level puts them.", "standard_errors": "Rough allowances for tied endings, a field in a slab, charge in r²SCAN's bands or a semimetal's gap on the k-mesh. They aren't statistical, and leave out the method's own error."}, "search": ["the learned potential PET-MAD, with D3's dispersion, relaxed 48 placings of 6 pairs of endings, and has a work of separation of 1.95 J/m² for this one", "PbZrO₃ ends, before relaxing and in one cell of its face, in O₄, Zr₄O₄ at 0.5 Å, Pb₄O₄ at 2.4 Å", "HoMg ends, before relaxing and in one cell of its face, in Ho, Mg at 1.9 Å", "the potential has no spin, and was given Y in place of Ho"], "other_endings": ["in the same DFT with PbZrO₃ ending in Zr₄O₄, O₄ at 0.5 Å, Pb₄O₄ at 2.3 Å, which ranks 0.04 J/m² behind: electron barrier −0.04 eV, hole barrier 3.57 eV, dipole +0.64 eV and work of separation 2.12 J/m², with a bare ionisation energy of 5.96 eV for PbZrO₃ and Ho–O nearest across (its joined cell's furthest atom, of Ho, moved 0.91 Å; less sure, for charge in r²SCAN's own bands and a negative barrier)", "in the same DFT with HoMg ending in Mg, Ho at 1.9 Å, which ranks 1.21 J/m² behind: electron barrier −0.06 eV, hole barrier 3.59 eV, dipole +1.24 eV and work of separation 0.98 J/m², with a bare work function of 3.55 eV for HoMg and Mg–O nearest across (its joined cell's furthest atom, of Mg, moved 0.82 Å; less sure, for charge in r²SCAN's own bands and a negative barrier)", "another pair of endings ties with the first, in this ranking or in the potential's alone, so its values could have come first"], "bonding": "shortest distance across 2.14 Å (Ho–O, the film's atom first); contacts within 1.17 times their covalent radii and 0.7 Å of both atoms' shortest: Ho–O 15.1 per nm² at 2.14–2.45 Å", "structure": {"cell_A": [[11.761, 0.0, 0.0], [0.0, 11.804, 0.0], [0.0, 0.0, 51.84]], "symbols": "Pb Pb Pb Pb O O O O O O O O Zr Zr Zr Zr O O O O Pb Pb Pb Pb O O O O O O O O Zr Zr Zr Zr O O O O Pb Pb Pb Pb O O O O O O O O Zr Zr Zr Zr O O O O Pb Pb Pb Pb O O O O O O O O Zr Zr Zr Zr O O O O Pb Pb Pb Pb O O O O O O O O Zr Zr Zr Zr O O O O Pb Pb Pb Pb O O O O O O O O Zr Zr Zr Zr O O O O Pb Pb Pb Pb O O O O O O O O Zr Zr Zr Zr O O O O Pb Pb Pb Pb O O O O O O O O Zr Zr Zr Zr O O O O Pb Pb Pb Pb O O O O O O O O Zr Zr Zr Zr O O O O Pb Pb Pb Pb O O O O O O O O Zr Zr Zr Zr O O O O Pb Pb Pb Pb O O O O O O O O Zr Zr Zr Zr O O O O Pb Pb Pb Pb O O O O O O O O Zr Zr Zr Zr O O O O Mg Ho Mg Ho Mg Ho Mg Ho Mg Ho Mg Ho Mg Ho Mg Ho Mg Ho Mg Ho Mg Ho Mg Ho Mg Ho Mg Ho Mg Ho Mg Ho Mg Ho Mg Ho Mg Ho Mg Ho Mg Ho Mg Ho Mg Ho Mg Ho Mg Ho Mg Ho Mg Ho Mg Ho Mg Ho Mg Ho Mg Ho Mg Ho Mg Ho Mg Ho Mg Ho Mg Ho Mg Ho Mg Ho Mg Ho Mg Ho", "substrate_atoms": 240, "positions_from_the_learned_potential_A": [[0.82, 1.59, 6.52], [4.79, 10.03, 6.85], [3.76, 4.32, 6.52], [1.85, 7.67, 6.86], [1.24, 9.85, 6.82], [4.61, 2.26, 6.98], [4.18, 7.85, 6.82], [1.67, 3.64, 6.98], [0.28, 0.32, 8.41], [3.23, 5.58, 8.42], [0.26, 6.09, 8.65], [3.19, 11.62, 8.65], [4.49, 7.27, 8.79], [1.43, 4.41, 8.92], [4.36, 1.49, 8.92], [1.54, 10.44, 8.79], [5.47, 9.19, 8.92], [0.03, 3.01, 9.42], [2.97, 2.89, 9.43], [2.53, 8.52, 8.93], [1.24, 1.54, 10.91], [4.63, 10.25, 10.92], [4.18, 4.36, 10.91], [1.69, 7.46, 10.92], [1.18, 10.56, 10.85], [4.71, 1.02, 10.93], [4.12, 7.15, 10.85], [1.77, 4.88, 10.93], [0.18, 2.82, 12.69], [5.7, 8.99, 12.69], [2.76, 8.72, 12.69], [3.12, 3.09, 12.69], [1.42, 4.43, 12.96], [4.46, 7.37, 12.96], [1.52, 10.34, 12.96], [4.36, 1.47, 12.96], [0.0, 5.9, 13.14], [2.94, 0.0, 13.14], [0.0, 0.0, 13.34], [2.94, 5.9, 13.34], [1.19, 1.45, 15.0], [4.69, 10.35, 15.0], [4.13, 4.45, 15.0], [1.75, 7.35, 15.0], [1.32, 9.95, 15.0], [4.56, 1.86, 15.0], [4.26, 7.76, 15.0], [1.62, 4.04, 15.0], [0.0, 0.0, 16.66], [2.94, 5.9, 16.66], [0.0, 5.9, 16.87], [2.94, 0.0, 16.87], [4.46, 7.37, 17.05], [1.42, 4.43, 17.05], [4.36, 1.47, 17.05], [1.52, 10.34, 17.05], [5.7, 8.99, 17.31], [0.18, 2.82, 17.31], [3.12, 3.09, 17.31], [2.76, 8.72, 17.31], [1.23, 1.52, 19.1], [4.65, 10.28, 19.1], [4.17, 4.38, 19.1], [1.71, 7.42, 19.1], [1.18, 10.69, 19.1], [4.7, 1.11, 19.1], [4.12, 7.01, 19.1], [1.76, 4.79, 19.1], [0.18, 2.82, 20.88], [5.7, 8.99, 20.88], [2.76, 8.72, 20.88], [3.12, 3.09, 20.88], [1.42, 4.43, 21.15], [4.46, 7.37, 21.15], [1.52, 10.34, 21.15], [4.36, 1.47, 21.15], [0.0, 5.9, 21.33], [2.94, 0.0, 21.33], [0.0, 0.0, 21.54], [2.94, 5.9, 21.54], [1.19, 1.45, 23.19], [4.69, 10.35, 23.19], [4.13, 4.45, 23.19], [1.75, 7.35, 23.19], [1.32, 9.95, 23.19], [4.56, 1.86, 23.19], [4.26, 7.76, 23.19], [1.62, 4.04, 23.19], [0.0, 0.0, 24.85], [2.94, 5.9, 24.85], [11.69, 5.86, 25.21], [2.98, 11.78, 25.14], [4.44, 7.38, 25.23], [1.42, 4.41, 25.22], [4.36, 1.52, 25.2], [1.52, 10.34, 25.2], [5.69, 8.97, 25.5], [0.16, 2.81, 25.55], [3.09, 3.08, 25.5], [2.79, 8.75, 25.57], [1.17, 1.52, 27.37], [4.54, 10.44, 27.09], [4.1, 4.49, 27.26], [1.71, 7.43, 27.28], [1.19, 10.79, 27.26], [4.75, 1.06, 27.23], [4.17, 6.95, 27.37], [1.72, 4.73, 27.31], [11.63, 2.88, 29.65], [5.63, 8.79, 29.72], [2.8, 8.58, 29.29], [2.99, 3.25, 29.36], [1.05, 4.54, 29.34], [4.41, 7.08, 29.49], [1.78, 10.35, 29.24], [4.36, 1.78, 29.15], [11.64, 6.15, 29.85], [3.11, 0.08, 29.49], [0.04, 11.56, 29.72], [2.7, 5.89, 29.88], [6.7, 1.59, 6.52], [10.67, 10.03, 6.85], [9.64, 4.32, 6.52], [7.73, 7.67, 6.86], [7.12, 9.85, 6.82], [10.49, 2.26, 6.98], [10.07, 7.85, 6.82], [7.55, 3.64, 6.98], [6.16, 0.32, 8.41], [9.11, 5.58, 8.42], [6.14, 6.09, 8.65], [9.07, 11.62, 8.65], [10.37, 7.27, 8.79], [7.31, 4.41, 8.92], [10.24, 1.49, 8.92], [7.42, 10.44, 8.79], [11.35, 9.19, 8.92], [5.91, 3.01, 9.42], [8.85, 2.89, 9.43], [8.41, 8.52, 8.93], [7.12, 1.54, 10.91], [10.51, 10.25, 10.92], [10.06, 4.36, 10.91], [7.57, 7.46, 10.92], [7.06, 10.56, 10.85], [10.59, 1.02, 10.93], [10.0, 7.15, 10.85], [7.65, 4.88, 10.93], [6.06, 2.82, 12.69], [11.58, 8.99, 12.69], [8.64, 8.72, 12.69], [9.0, 3.09, 12.69], [7.3, 4.43, 12.96], [10.34, 7.37, 12.96], [7.4, 10.34, 12.96], [10.24, 1.47, 12.96], [5.88, 5.9, 13.14], [8.82, 0.0, 13.14], [5.88, 0.0, 13.34], [8.82, 5.9, 13.34], [7.07, 1.45, 15.0], [10.57, 10.35, 15.0], [10.01, 4.45, 15.0], [7.63, 7.35, 15.0], [7.2, 9.95, 15.0], [10.44, 1.86, 15.0], [10.14, 7.76, 15.0], [7.5, 4.04, 15.0], [5.88, 0.0, 16.66], [8.82, 5.9, 16.66], [5.88, 5.9, 16.87], [8.82, 0.0, 16.87], [10.34, 7.37, 17.05], [7.3, 4.43, 17.05], [10.24, 1.47, 17.05], [7.4, 10.34, 17.05], [11.58, 8.99, 17.31], [6.06, 2.82, 17.31], [9.0, 3.09, 17.31], [8.64, 8.72, 17.31], [7.11, 1.52, 19.1], [10.53, 10.28, 19.1], [10.05, 4.38, 19.1], [7.59, 7.42, 19.1], [7.06, 10.69, 19.1], [10.59, 1.11, 19.1], [10.0, 7.01, 19.1], [7.64, 4.79, 19.1], [6.06, 2.82, 20.88], [11.58, 8.99, 20.88], [8.64, 8.72, 20.88], [9.0, 3.09, 20.88], [7.3, 4.43, 21.15], [10.34, 7.37, 21.15], [7.4, 10.34, 21.15], [10.24, 1.47, 21.15], [5.88, 5.9, 21.33], [8.82, 0.0, 21.33], [5.88, 0.0, 21.54], [8.82, 5.9, 21.54], [7.07, 1.45, 23.19], [10.57, 10.35, 23.19], [10.01, 4.45, 23.19], [7.63, 7.35, 23.19], [7.2, 9.95, 23.19], [10.44, 1.86, 23.19], [10.14, 7.76, 23.19], [7.5, 4.04, 23.19], [5.88, 0.0, 24.85], [8.82, 5.9, 24.85], [5.92, 5.95, 25.19], [8.85, 11.77, 25.22], [10.33, 7.43, 25.2], [7.31, 4.43, 25.21], [10.26, 1.48, 25.23], [7.38, 10.33, 25.23], [11.62, 8.97, 25.55], [6.06, 2.84, 25.52], [9.0, 3.07, 25.53], [8.61, 8.7, 25.51], [7.18, 1.54, 27.2], [10.59, 10.41, 27.26], [10.16, 4.59, 27.07], [7.48, 7.4, 27.18], [6.97, 10.56, 27.33], [10.62, 1.1, 27.39], [9.91, 7.04, 27.26], [7.7, 4.81, 27.28], [6.18, 2.79, 29.08], [0.17, 8.78, 29.13], [8.74, 9.08, 29.4], [8.78, 2.7, 29.48], [7.63, 4.43, 29.3], [10.23, 7.7, 29.21], [6.96, 10.39, 29.4], [10.21, 1.17, 29.53], [5.91, 5.62, 29.73], [8.57, 11.74, 29.91], [5.76, 0.2, 29.89], [8.95, 5.95, 29.69], [5.35, 2.82, 45.32], [6.52, 5.18, 43.32], [5.35, 2.82, 41.37], [6.53, 5.18, 39.45], [5.35, 2.82, 37.55], [6.46, 5.23, 35.56], [5.39, 2.64, 33.51], [6.31, 5.47, 31.95], [6.53, 11.09, 45.32], [7.7, 1.64, 43.32], [6.53, 11.09, 41.37], [7.7, 1.64, 39.45], [6.53, 11.09, 37.55], [7.66, 1.66, 35.71], [6.74, 11.23, 33.58], [7.26, 1.62, 30.9], [7.7, 7.54, 45.32], [8.88, 9.9, 43.32], [7.7, 7.55, 41.37], [8.88, 9.91, 39.45], [7.7, 7.55, 37.55], [8.95, 9.94, 35.57], [7.91, 7.62, 33.71], [9.09, 9.91, 31.54], [1.82, 1.64, 45.32], [3.0, 4.0, 43.32], [1.82, 1.64, 41.37], [3.0, 4.0, 39.45], [1.82, 1.64, 37.55], [3.07, 4.03, 35.57], [2.05, 1.7, 33.65], [3.23, 4.09, 31.47], [3.0, 9.91, 45.32], [4.17, 0.46, 43.32], [3.0, 9.91, 41.37], [4.17, 0.46, 39.45], [3.0, 9.91, 37.55], [4.19, 0.34, 35.55], [2.76, 9.66, 33.52], [4.08, 0.04, 31.6], [4.17, 6.36, 45.32], [5.35, 8.72, 43.32], [4.18, 6.36, 41.37], [5.35, 8.73, 39.45], [4.17, 6.37, 37.55], [5.36, 8.75, 35.59], [3.87, 6.59, 33.53], [5.57, 8.8, 31.98], [10.05, 0.46, 45.32], [11.23, 2.82, 43.32], [10.06, 0.46, 41.37], [11.23, 2.82, 39.45], [10.05, 0.46, 37.55], [11.25, 2.85, 35.54], [9.75, 0.71, 33.49], [11.54, 2.9, 31.9], [11.23, 8.72, 45.32], [0.64, 11.09, 43.32], [11.23, 8.73, 41.37], [0.64, 11.09, 39.45], [11.23, 8.73, 37.55], [0.58, 11.14, 35.55], [11.29, 8.54, 33.54], [0.41, 11.33, 31.91], [0.65, 5.18, 45.32], [1.82, 7.54, 43.32], [0.65, 5.18, 41.37], [1.82, 7.55, 39.45], [0.64, 5.18, 37.55], [1.78, 7.56, 35.72], [0.87, 5.35, 33.58], [1.42, 7.56, 30.89], [8.88, 4.0, 45.32], [10.05, 6.36, 43.32], [8.88, 4.0, 41.37], [10.05, 6.37, 39.45], [8.88, 4.0, 37.55], [10.05, 6.24, 35.56], [8.64, 3.74, 33.49], [9.97, 5.96, 31.68]], "relaxed_positions_A": [[0.82, 1.59, 6.52], [4.79, 10.03, 6.85], [3.76, 4.32, 6.52], [1.85, 7.67, 6.86], [1.24, 9.85, 6.82], [4.61, 2.26, 6.98], [4.18, 7.85, 6.82], [1.67, 3.64, 6.98], [0.28, 0.32, 8.41], [3.23, 5.58, 8.42], [0.26, 6.09, 8.65], [3.19, 11.62, 8.65], [4.49, 7.27, 8.79], [1.43, 4.41, 8.92], [4.36, 1.49, 8.92], [1.54, 10.44, 8.79], [5.47, 9.19, 8.92], [0.03, 3.01, 9.42], [2.97, 2.89, 9.43], [2.53, 8.52, 8.93], [1.24, 1.54, 10.91], [4.63, 10.25, 10.92], [4.18, 4.36, 10.91], [1.69, 7.46, 10.92], [1.18, 10.56, 10.85], [4.71, 1.02, 10.93], [4.12, 7.15, 10.85], [1.77, 4.88, 10.93], [0.18, 2.82, 12.69], [5.7, 8.99, 12.69], [2.76, 8.72, 12.69], [3.12, 3.09, 12.69], [1.42, 4.43, 12.96], [4.46, 7.37, 12.96], [1.52, 10.34, 12.96], [4.36, 1.47, 12.96], [0.0, 5.9, 13.14], [2.94, 0.0, 13.14], [0.0, 0.0, 13.34], [2.94, 5.9, 13.34], [1.19, 1.45, 15.0], [4.69, 10.35, 15.0], [4.13, 4.45, 15.0], [1.75, 7.35, 15.0], [1.32, 9.95, 15.0], [4.56, 1.86, 15.0], [4.26, 7.76, 15.0], [1.62, 4.04, 15.0], [0.0, 0.0, 16.66], [2.94, 5.9, 16.66], [0.0, 5.9, 16.87], [2.94, 0.0, 16.87], [4.46, 7.37, 17.05], [1.42, 4.43, 17.05], [4.36, 1.47, 17.05], [1.52, 10.34, 17.05], [5.7, 8.99, 17.31], [0.18, 2.82, 17.31], [3.12, 3.09, 17.31], [2.76, 8.72, 17.31], [1.23, 1.52, 19.1], [4.65, 10.28, 19.1], [4.17, 4.38, 19.1], [1.71, 7.42, 19.1], [1.18, 10.69, 19.1], [4.7, 1.11, 19.1], [4.12, 7.01, 19.1], [1.76, 4.79, 19.1], [0.18, 2.82, 20.88], [5.7, 8.99, 20.88], [2.76, 8.72, 20.88], [3.12, 3.09, 20.88], [1.42, 4.43, 21.15], [4.46, 7.37, 21.15], [1.52, 10.34, 21.15], [4.36, 1.47, 21.15], [0.0, 5.9, 21.33], [2.94, 0.0, 21.33], [0.0, 0.0, 21.54], [2.94, 5.9, 21.54], [1.19, 1.45, 23.19], [4.69, 10.35, 23.19], [4.13, 4.45, 23.19], [1.75, 7.35, 23.19], [1.32, 9.95, 23.19], [4.56, 1.86, 23.19], [4.26, 7.76, 23.19], [1.62, 4.04, 23.19], [0.0, 0.0, 24.85], [2.94, 5.9, 24.85], [11.78, 5.93, 25.0], [2.85, 11.91, 25.12], [4.41, 7.38, 25.22], [1.43, 4.45, 25.25], [4.36, 1.5, 25.27], [1.53, 10.35, 25.3], [5.6, 9.08, 25.45], [0.29, 2.7, 25.37], [3.2, 3.19, 25.35], [2.64, 8.6, 25.2], [1.23, 1.57, 27.25], [4.34, 10.1, 27.41], [4.1, 4.24, 27.41], [1.73, 7.72, 27.21], [0.86, 11.02, 27.24], [4.82, 0.85, 27.25], [4.22, 7.62, 27.35], [1.68, 4.34, 27.36], [11.5, 2.91, 29.56], [5.64, 8.59, 29.82], [2.75, 8.54, 29.54], [2.9, 3.13, 29.58], [0.98, 4.5, 29.28], [4.29, 6.93, 29.32], [1.59, 10.28, 29.06], [4.34, 1.75, 29.06], [11.54, 6.08, 29.97], [2.97, 0.02, 29.43], [-0.18, 11.49, 29.75], [2.59, 5.82, 29.97], [6.7, 1.59, 6.52], [10.67, 10.03, 6.85], [9.64, 4.32, 6.52], [7.73, 7.67, 6.86], [7.12, 9.85, 6.82], [10.49, 2.26, 6.98], [10.07, 7.85, 6.82], [7.55, 3.64, 6.98], [6.16, 0.32, 8.41], [9.11, 5.58, 8.42], [6.14, 6.09, 8.65], [9.07, 11.62, 8.65], [10.37, 7.27, 8.79], [7.31, 4.41, 8.92], [10.24, 1.49, 8.92], [7.42, 10.44, 8.79], [11.35, 9.19, 8.92], [5.91, 3.01, 9.42], [8.85, 2.89, 9.43], [8.41, 8.52, 8.93], [7.12, 1.54, 10.91], [10.51, 10.25, 10.92], [10.06, 4.36, 10.91], [7.57, 7.46, 10.92], [7.06, 10.56, 10.85], [10.59, 1.02, 10.93], [10.0, 7.15, 10.85], [7.65, 4.88, 10.93], [6.06, 2.82, 12.69], [11.58, 8.99, 12.69], [8.64, 8.72, 12.69], [9.0, 3.09, 12.69], [7.3, 4.43, 12.96], [10.34, 7.37, 12.96], [7.4, 10.34, 12.96], [10.24, 1.47, 12.96], [5.88, 5.9, 13.14], [8.82, 0.0, 13.14], [5.88, 0.0, 13.34], [8.82, 5.9, 13.34], [7.07, 1.45, 15.0], [10.57, 10.35, 15.0], [10.01, 4.45, 15.0], [7.63, 7.35, 15.0], [7.2, 9.95, 15.0], [10.44, 1.86, 15.0], [10.14, 7.76, 15.0], [7.5, 4.04, 15.0], [5.88, 0.0, 16.66], [8.82, 5.9, 16.66], [5.88, 5.9, 16.87], [8.82, 0.0, 16.87], [10.34, 7.37, 17.05], [7.3, 4.43, 17.05], [10.24, 1.47, 17.05], [7.4, 10.34, 17.05], [11.58, 8.99, 17.31], [6.06, 2.82, 17.31], [9.0, 3.09, 17.31], [8.64, 8.72, 17.31], [7.11, 1.52, 19.1], [10.53, 10.28, 19.1], [10.05, 4.38, 19.1], [7.59, 7.42, 19.1], [7.06, 10.69, 19.1], [10.59, 1.11, 19.1], [10.0, 7.01, 19.1], [7.64, 4.79, 19.1], [6.06, 2.82, 20.88], [11.58, 8.99, 20.88], [8.64, 8.72, 20.88], [9.0, 3.09, 20.88], [7.3, 4.43, 21.15], [10.34, 7.37, 21.15], [7.4, 10.34, 21.15], [10.24, 1.47, 21.15], [5.88, 5.9, 21.33], [8.82, 0.0, 21.33], [5.88, 0.0, 21.54], [8.82, 5.9, 21.54], [7.07, 1.45, 23.19], [10.57, 10.35, 23.19], [10.01, 4.45, 23.19], [7.63, 7.35, 23.19], [7.2, 9.95, 23.19], [10.44, 1.86, 23.19], [10.14, 7.76, 23.19], [7.5, 4.04, 23.19], [5.88, 0.0, 24.85], [8.82, 5.9, 24.85], [6.01, 6.06, 25.16], [8.92, 11.71, 25.21], [10.33, 7.33, 25.22], [7.31, 4.43, 25.25], [10.29, 1.47, 25.19], [7.31, 10.27, 25.26], [11.5, 9.02, 25.56], [6.1, 2.8, 25.48], [8.99, 3.07, 25.52], [8.54, 8.63, 25.43], [7.2, 1.37, 27.08], [10.28, 10.4, 27.04], [10.05, 3.98, 27.45], [7.38, 7.22, 27.12], [7.41, 10.6, 27.33], [10.58, 1.32, 27.35], [9.85, 7.08, 27.29], [7.44, 4.85, 27.33], [6.29, 2.59, 29.34], [0.08, 8.72, 29.3], [8.69, 8.95, 29.46], [8.9, 2.61, 30.32], [7.74, 4.14, 29.31], [10.16, 7.59, 29.18], [6.77, 10.22, 29.25], [10.09, 1.07, 29.41], [5.74, 5.57, 29.78], [8.46, 11.69, 29.9], [5.64, 0.02, 29.96], [8.84, 5.8, 29.87], [5.14, 2.75, 45.16], [6.31, 5.11, 43.16], [5.14, 2.75, 41.2], [6.31, 5.12, 39.29], [5.14, 2.76, 37.38], [6.25, 5.19, 35.45], [5.18, 2.64, 33.44], [6.24, 5.45, 31.86], [6.31, 11.02, 45.16], [7.49, 1.57, 43.16], [6.32, 11.02, 41.2], [7.49, 1.58, 39.29], [6.31, 11.02, 37.38], [7.44, 1.58, 35.58], [6.52, 11.06, 33.59], [7.17, 1.35, 31.04], [7.49, 7.48, 45.16], [8.67, 9.84, 43.16], [7.49, 7.48, 41.2], [8.67, 9.84, 39.29], [7.49, 7.48, 37.38], [8.75, 9.86, 35.55], [7.71, 7.59, 33.69], [8.93, 9.91, 31.43], [1.61, 1.57, 45.16], [2.78, 3.93, 43.16], [1.61, 1.57, 41.2], [2.79, 3.94, 39.29], [1.61, 1.58, 37.38], [2.86, 3.95, 35.56], [1.73, 1.77, 33.54], [3.1, 4.11, 31.49], [2.79, 9.84, 45.16], [3.96, 0.39, 43.16], [2.79, 9.84, 41.2], [3.96, 0.39, 39.29], [2.79, 9.84, 37.38], [3.93, 0.29, 35.39], [2.59, 9.62, 33.45], [3.91, -0.08, 31.47], [3.96, 6.3, 45.16], [5.14, 8.66, 43.16], [3.96, 6.3, 41.2], [5.14, 8.66, 39.29], [3.96, 6.3, 37.38], [5.15, 8.68, 35.5], [3.74, 6.44, 33.56], [5.35, 8.66, 31.97], [9.84, 0.39, 45.16], [11.02, 2.75, 43.16], [9.84, 0.39, 41.2], [11.02, 2.76, 39.29], [9.84, 0.39, 37.38], [11.04, 2.77, 35.47], [9.61, 0.52, 33.59], [10.86, 2.89, 31.71], [11.02, 8.66, 45.16], [0.43, 11.02, 43.16], [11.02, 8.66, 41.2], [0.43, 11.02, 39.29], [11.02, 8.66, 37.38], [0.41, 11.09, 35.44], [11.06, 8.57, 33.48], [0.26, 11.34, 31.87], [0.43, 5.12, 45.16], [1.61, 7.48, 43.16], [0.44, 5.12, 41.2], [1.61, 7.48, 39.29], [0.43, 5.12, 37.38], [1.55, 7.47, 35.53], [0.68, 5.11, 33.54], [1.35, 7.52, 30.88], [8.67, 3.93, 45.16], [9.84, 6.3, 43.16], [8.67, 3.94, 41.2], [9.84, 6.3, 39.29], [8.67, 3.94, 37.38], [9.87, 6.19, 35.49], [8.46, 3.78, 33.64], [9.88, 5.98, 31.77]], "largest_force_eV_per_A": 0.078}, "notes_on_the_results": {"warnings": ["The joined cell has rearranged, moving an atom of O in PbZrO₃ by 1.3 Å, and another search could end elsewhere."]}, "run_times": ["structure search with the learned potential PET-MAD and D3 (320 atoms): 1,192 s on 16 vCPUs (Intel Xeon).", "r²SCAN+rVV10 potentials and edges of a bulk crystal in our DFT code (40 atoms): 16 s on 16 vCPUs (Intel Xeon).", "HSE06 band edges of a bulk crystal in our DFT code (40 atoms): 50 s on 60 vCPUs (AMD EPYC).", "r²SCAN+rVV10 relaxation of a slab in our DFT code, 6 runs (80 to 320 atoms): 65 to 4,059 s each on 16 vCPUs (Intel Xeon).", "r²SCAN+rVV10 single point of a slab in our DFT code, 5 runs (240 to 320 atoms): 158 to 703 s each on 60 vCPUs (AMD EPYC, Intel Xeon).", "r²SCAN+rVV10 single point of a slab in our DFT code, 2 runs (80 atoms): 21 to 152 s each on 16 vCPUs (AMD EPYC, Intel Xeon).", "r²SCAN+rVV10 relaxation of a slab in our DFT code, 2 runs (320 atoms): 770 to 1,455 s each on 60 vCPUs (Intel Xeon).", "r²SCAN+rVV10 relaxation of a slab in our DFT code, with no result as it stopped with an error, 4 runs: 517 to 2,970 s each on 16 vCPUs (AMD EPYC, Intel Xeon)."]}